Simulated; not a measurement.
{"formula": "ScHfNi2Sb2", "space_group": "I-42d", "property": "orbital make-up of the electronic states", "method": {"name": "r²SCAN, with Löwdin's projections of the states", "program": "our DFT code", "known_error": "In our tests on 61 crystals, our DFT code and VASP agreed within 0.05 eV on a centre and 1 point on a share nine times in ten, but another choice of orbitals often changes a share by 10 to 60% of itself, and typically moves a centre by 0.1 eV, or by 0.3 for an early metal's d and 0.7 for a metal's p."}, "notes": ["Our DFT code projects the states on free atoms' orbitals, made orthogonal by Löwdin's method, and our own script averages over energy, so counts and shares are approximate.", "A shell's centre is the mean energy of the middle 80% of its filled states, over all its element's atoms, and its marks are the means around their 10% and 90% points. Its count includes its share of the bonds, so a formally empty shell has one too.", "Energies are from the Fermi level, and states are counted down to −12 eV, or −17 for Sc 3d, Hf 5d, Sb 5s and Sb 5p. A shell may have gaps between its marks, so its centre is a mean and needn't be a level. Weight in a distant band can pull a mark far out, and the centre too.", "Densities of states are of both spins, and are converged to about 5%, except beside narrow peaks and in dips. Those at the Fermi level are averaged over about 0.1 eV, so beside a steep edge they take in its tail.", "The rest of the states lies in shells that aren't named, such as most elements' outer s, or in no orbital, as between the atoms. Most metals' empty p shells aren't projected on, so their neighbours' counts and shares take in part of that weight.", "The d shell of Sc is wide enough to take in part of the neighbours' states, so its weight in the filled states and at the Fermi level can be too high.", "These states are calculated without spin–orbit coupling, which would split Hf 5d and Sb 5p."], "structure": {"cell": {"a": 6.073, "c": 12.15}, "sites": [["Sc", "4a", 0, 0, 0], ["Hf", "4b", 0, 0, 0.5], ["Ni", "8d", 0.2581, 0.25, 0.125], ["Sb", "8c", 0, 0, 0.2479]], "relaxed_in": "r²SCAN", "starting_structure": "a guess, made by putting other elements into another crystal's structure, and relaxing or resizing it with learned potentials"}, "values": {"filled_shells": {"Sc 3d": {"electrons_per_atom": 2.0, "centre_eV": -3.11, "lower_mark_eV": -7.1, "upper_mark_eV": -0.9}, "Hf 5d": {"electrons_per_atom": 3.2, "centre_eV": -3.63, "lower_mark_eV": -7.9, "upper_mark_eV": -1.2}, "Ni 3d": {"electrons_per_atom": 8.9, "centre_eV": -3.14, "lower_mark_eV": -4.5, "upper_mark_eV": -2.2}, "Sb 5s": {"electrons_per_atom": 1.5, "centre_eV": -11.27, "lower_mark_eV": -12.0, "upper_mark_eV": -8.5}, "Sb 5p": {"electrons_per_atom": 3.8, "centre_eV": -4.65, "lower_mark_eV": -6.6, "upper_mark_eV": -2.2}}, "states_at_the_fermi_level_per_eV_per_atom": 0.38, "mean_states_per_eV_per_atom_in_ranges_from_the_fermi_level": {"−1.5 to 0 eV": 0.12, "−0.3 to 0 eV": 0.32, "0 to 0.3 eV": 0.44, "0 to 1.5 eV": 0.91}, "shares_at_the_fermi_level_percent": {"Hf 5d": 28, "Ni 3d": 27, "Sc 3d": 23, "Sb 5p": 13, "Sb 5s": 1, "the rest": 7}, "states_at_the_fermi_level_per_eV_per_atom_of_its_element": {"Sc 3d": 0.53, "Hf 5d": 0.63, "Ni 3d": 0.31, "Sb 5s": 0.01, "Sb 5p": 0.15}}, "ground_state": {"method": "r²SCAN", "program": "our DFT code", "energy_above_hull_meV_per_atom": 14, "magnetic_order": "none"}, "notes_on_the_results": {"notes": ["Within 1.5 eV of the Fermi level the density of states, per eV and atom and averaged over about 0.1 eV, is highest (1.75) at the upper end of that range. Unaveraged, it is under 0.002, as in a gap or a very light band, from about −1.23 to −0.68 eV."]}, "run_times": {"this_property": ["Our DFT code, r²SCAN single point with density of states (12 atoms, 7×7×7 k-mesh, 12×12×12 k-mesh for the density of states): 63 s on 16 vCPUs (AMD EPYC)."]}}